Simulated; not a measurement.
{"material": "Pm-3m TlBr(110) on Ia-3 Gd₂O₃(110)", "family": "junctions of semiconductors and insulators", "design": {"substrate": "Gd2O3", "film": "TlBr", "fit": 1}, "method": "One abrupt interface between two stoichiometric slabs in vacuum, at 0 K, with the film strained to the substrate. Indices are on the axes of each space group's standard setting. Each crystal was relaxed beforehand in r²SCAN+rVV10 in VASP. The learned potential PET-MAD ranked its faces and endings, and with D3 chose the arrangement, and but for magnetic metals and some other magnets set the film's thinning and inner displacements and each slab's far face, which DFT holds as they are. r²SCAN+rVV10 in our DFT code (PAW, 480 eV, dipole correction) relaxed up to 6 Å on each side of the interface, and the same atoms of each slab alone, for up to three pairs of endings. The values are those of the pair with the highest work of separation less the cost of its two cuts, which is the potential's less what the bare slabs gain in DFT. Band edges are those of the unstrained bulk crystals in HSE06, plus any spin–orbit shift, lined up by the atoms' potentials in each slab's middle, and followed to the interface along any field there. The spin–orbit shifts of TlBr are HSE06's own, on that build. They're how far the whole zone's edges move, against the mean potential, when the coupling is turned on. The spin–orbit shifts of Gd₂O₃ are from r²SCAN in VASP.", "check_against_measurements": {"summary": "The valence offsets were compared with published measurements on 103 pairs, whatever face was measured, and the conduction offsets on 40, many of them derived from measured gaps. They were 0.91 and 0.93 eV off (root mean square). Half of the valence offsets were within 0.38 eV, but 19 missed by over 1 eV, and the worst by 3.9 eV. Sorted afterwards, those with a face that is said to be made neutral by a partly filled plane, or with a warning of a field, did no better than predicting no change, and those with a gap of over 6 eV were about 1.2 eV off. The work and the dipole are unchecked. About a fifth of the library was added after this comparison: most of its magnets, ordered alloys and semimetals, every crystal of over 24 atoms, and those with Pr, Nd or a noble gas.", "properties": {"valence offset": {"bar": "missed, with a mean error in a change of 0.92 eV, against a bar of 0.35 and 1.76 for predicting no change", "least_change_taken_as_resolved": "0.95 eV"}, "conduction offset": {"bar": "missed, with a mean error in a change of 0.70 eV, against a bar of 0.35 and 1.42 for predicting no change", "least_change_taken_as_resolved": "0.95 eV"}}}, "known_limit": "Where our DFT code holds a lanthanide's 4f shell in the core, it uses pslibrary's PAW files with an added f projector. That projector was set by agreement with VASP, so a repeat in VASP isn't wholly independent.", "warnings": ["The 4f electrons of Gd are held in the core, as for a trivalent atom, by pslibrary's PAW files with an added f projector that was set by agreement with VASP.", "Only those faces of Gd₂O₃ that have small cells were tried, so it may have one of lower energy.", "Nothing tests how far the two crystals would react in time, or whether this interface could be grown. Other faces, endings or oxygen contents can give very different values."], "caution": "Some of these results are doubtful; see the notes after them.", "substrate": {"formula": "Gd2O3", "space_group": "Ia-3", "lattice_lengths_A": [10.717, 10.717, 10.717], "face": "(110)", "cells_in_the_ending": 1, "outer_planes_before_relaxing": "Gd₃O₃, GdO₃ at 0.4 Å, GdO₃ at 1.9 Å, Gd₃O₂ at 2.2 Å", "on_the_relaxed_bare_face": "each element's outermost atom lies at a depth of 0.0 Å for O and 0.0 Å for Gd", "hse06_gap_eV": 5.39, "r2scan_rvv10_gap_without_spin_orbit_coupling_eV": 4.34, "spin_orbit_coupling_included": true, "bare_ionisation_energy_eV": 5.69, "bare_electron_affinity_eV": 0.29}, "film": {"formula": "TlBr", "space_group": "Pm-3m", "lattice_lengths_A": [3.952, 3.952, 3.952], "face": "(110)", "cells_in_the_ending": 1, "outer_planes_before_relaxing": "TlBr, TlBr at 2.8 Å", "on_the_relaxed_bare_face": "each element's outermost atom lies at a depth of 0.0 Å for Br and 0.0 Å for Tl", "note": "The lattice lengths are the unstrained crystal's, and the bare levels the strained film's.", "hse06_gap_eV": 1.81, "r2scan_rvv10_gap_without_spin_orbit_coupling_eV": 2.19, "spin_orbit_coupling_included": true, "bare_ionisation_energy_eV": 5.73, "bare_electron_affinity_eV": 3.92}, "fit": "4 cells of TlBr(110) on 1 of Gd₂O₃(110), with [1-1-2] along [1-1-1], in 81.2 Å² and 156 atoms; the film is strained by −4.1% and −4.1% in the plane and +3.4% along its normal", "values": {"valence_offset_eV": 1.42, "conduction_offset_eV": -2.17, "work_of_separation_J_per_m2": 1.01, "shortest_distance_across_A": 2.59, "interface_dipole_eV": 1.46, "alignment": "straddling (type I), with the lower conduction edge in TlBr and the higher valence edge in TlBr"}, "standard_errors": {"work_of_separation_J_per_m2": 0.02, "valence_offset_eV": 0.01, "conduction_offset_eV": 0.01, "interface_dipole_eV": 0.12, "shortest_distance_across_A": 0.08}, "definitions": {"valence_offset_eV": "The film's valence edge less the substrate's.", "conduction_offset_eV": "The film's conduction edge less the substrate's.", "work_of_separation_J_per_m2": "The energy to part the interface into two relaxed slabs, with the film still strained.", "shortest_distance_across_A": "The shortest distance between an atom of the substrate and one of the film.", "interface_dipole_eV": "How far joining raises the film's levels against the substrate's, from where a common vacuum level puts them.", "standard_errors": "Rough allowances for tied endings, a field in a slab, charge in r²SCAN's bands or a semimetal's gap on the k-mesh. They aren't statistical, and leave out the method's own error."}, "search": ["the learned potential PET-MAD, with D3's dispersion, relaxed 32 placings of 2 pairs of endings, and has a work of separation of 1.03 J/m² for this one", "Gd₂O₃ ends, before relaxing and in one cell of its face, in Gd₃O₃, GdO₃ at 0.4 Å, GdO₃ at 1.9 Å, Gd₃O₂ at 2.2 Å", "TlBr ends, before relaxing and in one cell of its face, in TlBr, TlBr at 2.8 Å", "the potential has no spin, and was given Y in place of Gd"], "other_endings": ["in the same DFT with Gd₂O₃ ending in GdO₃, Gd₃O₂ at 0.4 Å, O at 0.6 Å, Gd₃O₃ at 2.1 Å, which ranks 0.03 J/m² behind: valence offset +1.40 eV, conduction offset −2.19 eV, dipole +1.23 eV and work of separation 0.98 J/m², with a bare ionisation energy of 5.90 eV for Gd₂O₃ and Tl–O nearest across (its joined cell's furthest atom, of Tl, moved 0.77 Å)", "another pair of endings ties with the first, in this ranking or in the potential's alone, so its values could have come first"], "bonding": "shortest distance across 2.59 Å (Tl–O, the film's atom first); contacts within 1.17 times their covalent radii and 0.7 Å of both atoms' shortest: Br–Gd 4.9 per nm² at 2.83–2.98 Å", "structure": {"cell_A": [[9.281, 0.0, 0.0], [-3.094, 8.75, 0.0], [0.0, 0.0, 50.4]], "symbols": "O Gd O O Gd Gd O O Gd O Gd O O O Gd Gd O O O Gd O Gd O O Gd Gd O O Gd O Gd O O O Gd Gd O O O Gd O Gd O O Gd Gd O O Gd O Gd O O O Gd Gd O O O Gd O Gd O O Gd Gd O O Gd O Gd O O O Gd Gd O O O Gd O Gd O O Gd Gd O O Gd O Gd O O O Gd Gd O O O Gd Tl Br Tl Br Tl Br Tl Br Tl Br Tl Br Tl Br Tl Br Tl Br Tl Br Tl Br Tl Br Tl Br Tl Br Tl Br Tl Br Tl Br Tl Br Tl Br Tl Br Tl Br Tl Br Tl Br Tl Br Tl Br Tl Br Tl Br Tl Br", "substrate_atoms": 100, "positions_from_the_learned_potential_A": [[0.88, 4.3, 6.63], [4.34, 0.21, 6.83], [3.85, 2.33, 6.69], [6.72, 5.98, 6.86], [1.56, 2.26, 7.0], [4.66, 6.6, 7.02], [2.48, 7.08, 6.91], [-0.64, 2.02, 7.2], [-1.24, 4.23, 7.16], [2.29, 0.02, 7.23], [1.75, 5.41, 8.32], [5.31, 7.93, 8.53], [5.32, 0.85, 8.61], [4.09, 5.29, 8.6], [4.47, 3.04, 8.7], [-1.75, 7.35, 8.61], [6.68, 3.42, 8.83], [2.13, 3.16, 8.9], [-0.47, 5.47, 8.85], [7.56, 1.28, 8.93], [-0.74, 8.64, 10.25], [4.43, 6.73, 10.37], [2.1, 6.54, 10.32], [-0.47, 2.34, 10.5], [-1.54, 4.38, 10.58], [4.63, 0.0, 10.6], [6.66, 6.42, 10.64], [4.1, 2.22, 10.82], [1.75, 2.04, 10.81], [6.93, 0.08, 10.9], [-1.35, 7.52, 12.18], [6.68, 3.27, 12.26], [4.1, 5.64, 12.27], [-0.49, 5.32, 12.35], [1.74, 5.74, 12.42], [7.93, 1.37, 12.42], [2.08, 3.5, 12.49], [0.86, 7.94, 12.57], [0.86, 0.82, 12.59], [4.45, 3.42, 12.66], [3.95, 8.74, 14.0], [7.54, 4.51, 14.08], [-2.35, 6.8, 14.09], [3.83, 1.87, 14.22], [4.64, 6.56, 14.32], [1.55, 2.19, 14.32], [-0.74, 2.5, 14.41], [2.35, 6.32, 14.54], [1.74, 8.61, 14.55], [5.33, 4.38, 14.64], [7.93, 0.96, 15.97], [2.24, 3.55, 16.04], [-0.86, 5.19, 16.06], [1.01, 0.88, 16.14], [-1.74, 7.38, 16.21], [4.45, 3.01, 16.21], [0.49, 7.81, 16.28], [5.18, 7.49, 16.36], [5.7, 1.11, 16.38], [1.35, 5.61, 16.45], [5.45, 4.3, 17.79], [1.35, 2.32, 17.87], [8.27, 2.14, 17.88], [2.6, 6.7, 18.01], [4.64, 0.0, 18.1], [-1.55, 4.38, 18.1], [3.58, 2.05, 18.2], [-2.08, 6.61, 18.33], [4.83, 6.43, 18.34], [0.74, 4.45, 18.42], [4.85, 3.15, 19.72], [0.47, 7.65, 19.79], [1.0, 1.25, 19.8], [5.71, 0.94, 19.89], [7.93, 1.37, 19.94], [1.76, 5.75, 19.95], [5.18, 7.89, 20.02], [7.06, 3.56, 20.11], [3.96, 5.2, 20.11], [-1.76, 7.81, 20.15], [0.93, 4.33, 21.52], [4.44, 0.12, 21.6], [3.81, 2.39, 21.55], [6.9, 6.25, 21.7], [1.56, 2.18, 21.84], [4.6, 6.57, 21.87], [2.33, 6.87, 21.91], [8.57, 1.96, 22.03], [-1.34, 4.25, 22.08], [2.23, 0.0, 22.17], [1.75, 5.23, 23.41], [5.37, 7.98, 23.47], [5.33, 0.86, 23.49], [4.04, 5.17, 23.48], [4.46, 3.02, 23.59], [-1.75, 7.37, 23.51], [6.7, 3.35, 23.64], [2.14, 3.04, 23.82], [-0.45, 5.63, 23.7], [7.41, 1.2, 23.72], [4.74, 6.63, 43.75], [1.64, 5.54, 43.77], [3.2, 4.45, 40.94], [3.19, 7.73, 40.95], [1.65, 2.26, 38.01], [1.65, 5.54, 38.01], [3.2, 4.44, 35.12], [0.1, 3.35, 35.12], [1.65, 2.26, 32.23], [1.65, 5.54, 32.23], [3.21, 4.47, 29.34], [0.11, 3.36, 29.37], [1.62, 2.43, 26.25], [1.7, 5.64, 26.36], [-1.45, 4.44, 43.75], [4.73, 3.35, 43.77], [6.29, 2.26, 40.94], [6.29, 5.55, 40.95], [4.75, 0.07, 38.01], [4.75, 3.35, 38.01], [6.29, 2.26, 35.12], [3.2, 1.16, 35.12], [4.75, 0.07, 32.23], [4.75, 3.35, 32.23], [6.33, 2.33, 29.43], [3.19, 1.15, 29.35], [4.75, 0.07, 26.64], [4.69, 3.29, 26.52], [4.74, 0.07, 43.75], [-1.45, 7.73, 43.77], [0.1, 6.64, 40.94], [3.19, 1.17, 40.95], [-1.44, 4.44, 38.01], [-1.44, 7.73, 38.01], [0.1, 6.63, 35.12], [6.29, 5.54, 35.12], [-1.44, 4.44, 32.23], [-1.44, 7.73, 32.23], [0.03, 6.56, 29.39], [6.27, 5.56, 29.3], [-1.49, 4.48, 25.86], [-1.44, 7.85, 26.33], [1.64, 2.26, 43.75], [7.83, 1.16, 43.77], [0.1, 0.08, 40.94], [0.1, 3.36, 40.95], [4.75, 6.63, 38.01], [7.84, 1.16, 38.01], [0.1, 0.07, 35.12], [3.2, 7.73, 35.12], [4.75, 6.63, 32.23], [7.84, 1.16, 32.23], [0.08, 0.04, 29.32], [3.17, 7.73, 29.34], [4.7, 6.45, 25.68], [7.83, 1.17, 26.51]], "relaxed_positions_A": [[0.88, 4.3, 6.63], [4.34, 0.21, 6.83], [3.85, 2.33, 6.69], [6.72, 5.98, 6.86], [1.56, 2.26, 7.0], [4.66, 6.6, 7.02], [2.48, 7.08, 6.91], [-0.64, 2.02, 7.2], [-1.24, 4.23, 7.16], [2.29, 0.02, 7.23], [1.75, 5.41, 8.32], [5.31, 7.93, 8.53], [5.32, 0.85, 8.61], [4.09, 5.29, 8.6], [4.47, 3.04, 8.7], [-1.75, 7.35, 8.61], [6.68, 3.42, 8.83], [2.13, 3.16, 8.9], [-0.47, 5.47, 8.85], [7.56, 1.28, 8.93], [-0.74, 8.64, 10.25], [4.43, 6.73, 10.37], [2.1, 6.54, 10.32], [-0.47, 2.34, 10.5], [-1.54, 4.38, 10.58], [4.63, 0.0, 10.6], [6.66, 6.42, 10.64], [4.1, 2.22, 10.82], [1.75, 2.04, 10.81], [6.93, 0.08, 10.9], [-1.35, 7.52, 12.18], [6.68, 3.27, 12.26], [4.1, 5.64, 12.27], [-0.49, 5.32, 12.35], [1.74, 5.74, 12.42], [7.93, 1.37, 12.42], [2.08, 3.5, 12.49], [0.86, 7.94, 12.57], [0.86, 0.82, 12.59], [4.45, 3.42, 12.66], [3.95, 8.74, 14.0], [7.54, 4.51, 14.08], [-2.35, 6.8, 14.09], [3.83, 1.87, 14.22], [4.64, 6.56, 14.32], [1.55, 2.19, 14.32], [-0.74, 2.5, 14.41], [2.35, 6.32, 14.54], [1.74, 8.61, 14.55], [5.33, 4.38, 14.64], [7.93, 0.96, 15.97], [2.24, 3.55, 16.04], [-0.86, 5.19, 16.06], [1.01, 0.88, 16.14], [-1.74, 7.38, 16.21], [4.45, 3.01, 16.21], [0.49, 7.81, 16.28], [5.18, 7.49, 16.36], [5.7, 1.11, 16.38], [1.35, 5.61, 16.45], [5.45, 4.3, 17.79], [1.35, 2.32, 17.87], [8.27, 2.14, 17.88], [2.6, 6.7, 18.01], [4.64, 0.0, 18.1], [-1.55, 4.38, 18.1], [3.58, 2.05, 18.2], [-2.08, 6.61, 18.33], [4.83, 6.43, 18.34], [0.74, 4.45, 18.42], [4.84, 3.15, 19.76], [0.48, 7.64, 19.83], [1.01, 1.26, 19.84], [5.7, 0.94, 19.93], [7.93, 1.37, 19.99], [1.75, 5.74, 20.0], [5.18, 7.88, 20.06], [7.06, 3.57, 20.15], [3.95, 5.2, 20.15], [-1.76, 7.8, 20.2], [0.91, 4.35, 21.6], [4.46, 0.12, 21.66], [3.83, 2.41, 21.65], [6.91, 6.27, 21.79], [1.56, 2.18, 21.91], [4.6, 6.56, 21.93], [2.33, 6.86, 21.99], [8.55, 1.94, 22.11], [-1.35, 4.25, 22.16], [2.24, -0.0, 22.24], [1.74, 5.24, 23.52], [5.37, 7.96, 23.58], [5.35, 0.83, 23.6], [4.05, 5.17, 23.59], [4.45, 3.0, 23.74], [-1.75, 7.39, 23.64], [6.71, 3.36, 23.79], [2.11, 3.03, 23.93], [-0.47, 5.61, 23.83], [7.43, 1.19, 23.87], [4.73, 6.65, 43.84], [1.63, 5.56, 43.87], [3.19, 4.47, 41.04], [3.19, 7.76, 41.04], [1.64, 2.28, 38.11], [1.64, 5.56, 38.11], [3.19, 4.47, 35.22], [0.1, 3.37, 35.22], [1.64, 2.28, 32.33], [1.64, 5.56, 32.33], [3.21, 4.5, 29.47], [0.11, 3.38, 29.45], [1.62, 2.46, 26.41], [1.72, 5.66, 26.48], [-1.46, 4.47, 43.84], [4.73, 3.37, 43.87], [6.28, 2.29, 41.04], [6.28, 5.57, 41.04], [4.74, 0.09, 38.11], [4.74, 3.37, 38.11], [6.29, 2.28, 35.22], [3.19, 1.19, 35.22], [4.74, 0.09, 32.33], [4.74, 3.37, 32.33], [6.33, 2.35, 29.54], [3.2, 1.17, 29.45], [4.77, 0.08, 26.75], [4.69, 3.28, 26.67], [4.73, 0.09, 43.84], [-1.46, 7.75, 43.87], [0.1, 6.66, 41.04], [3.19, 1.19, 41.04], [-1.45, 4.47, 38.11], [-1.45, 7.75, 38.11], [0.1, 6.65, 35.22], [6.29, 5.56, 35.22], [-1.45, 4.47, 32.33], [-1.45, 7.75, 32.33], [0.04, 6.58, 29.47], [6.28, 5.57, 29.37], [-1.49, 4.48, 25.96], [-1.42, 7.88, 26.48], [1.63, 2.28, 43.84], [7.82, 1.19, 43.87], [0.1, 0.1, 41.04], [0.09, 3.38, 41.04], [4.74, 6.65, 38.11], [7.83, 1.19, 38.11], [0.1, 0.09, 35.22], [3.19, 7.75, 35.22], [4.74, 6.65, 32.33], [7.83, 1.19, 32.33], [0.1, 0.05, 29.46], [3.18, 7.75, 29.44], [4.73, 6.42, 25.76], [7.84, 1.16, 26.67]], "largest_force_eV_per_A": 0.018}, "notes_on_the_results": {"warnings": ["The comparison with measurements had no search of the whole zone, and took every spin–orbit shift from r²SCAN, so it doesn't test how the edges of TlBr are found here."]}, "run_times": ["structure search with the learned potential PET-MAD and D3 (156 atoms): 245 s on 16 vCPUs (Intel Xeon).", "r²SCAN+rVV10 potentials and edges of a bulk crystal in our DFT code (40 atoms): 15 s on 16 vCPUs (AMD EPYC).", "HSE06 band edges of a bulk crystal in our DFT code (40 atoms): 206 s on 60 vCPUs (AMD EPYC).", "r²SCAN+rVV10 potentials and edges of a bulk crystal in our DFT code (2 atoms): 5 s on 16 vCPUs (Intel Xeon).", "HSE06 band edges of a bulk crystal in our DFT code (2 atoms): 5 s on 16 vCPUs (AMD EPYC).", "r²SCAN+rVV10 relaxation of a slab in our DFT code, 4 runs (100 to 156 atoms): 184 to 3,182 s each on 16 vCPUs (Intel Xeon).", "r²SCAN+rVV10 single point of a slab in our DFT code, 4 runs (100 to 156 atoms): 333 to 2,710 s each on 16 vCPUs (AMD EPYC, Intel Xeon).", "r²SCAN+rVV10 relaxation of a slab in our DFT code (56 atoms): 21 s on 16 vCPUs (Intel Xeon).", "r²SCAN+rVV10 single point of a slab in our DFT code (56 atoms): 61 s on 16 vCPUs (Intel Xeon).", "HSE06 band edges of Gd₂O₃, at listed points and over the zone, in our DFT code (40 atoms): 57 s on 16 vCPUs (Intel Xeon).", "HSE06 band edges of TlBr, at listed points and over the zone, in our DFT code (2 atoms): 7 s on 16 vCPUs (AMD EPYC).", "HSE06 band edges of TlBr over the zone, without and with spin–orbit coupling, each started from r²SCAN, in our DFT code (2 atoms): 58 s on 16 vCPUs (Intel Xeon)."]}